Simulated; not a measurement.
{"formula": "K2Sn(AsO4)2", "space_group": "P-3", "property": "Bader charges", "method": {"name": "r²SCAN, with Bader's analysis of the density", "program": "our DFT code", "known_error": "In our tests on over 100 crystals, our DFT code's and VASP's mean charges of an element differed by 0.01 e in the median, and by about 0.3 e at most, in perchlorates, where our DFT code's match a calculation with all the electrons."}, "notes": ["A Bader charge is not an oxidation state: in a salt it's usually smaller, and in an alloy it also counts how the atoms share the space.", "Our own script averages the atoms' charges, and gives any maximum of the density on a bond between two like atoms of a non-metal or metalloid to those atoms.", "The values leave out spin–orbit coupling.", "The remaining notes are on the crystal's structure and ground state.", "The gap in r²SCAN is typically 20 to 30% too narrow, by our tests."], "structure": {"cell": {"a": 5.128, "c": 9.375}, "sites": [["K", "2d", "1/3", "2/3", 0.3578], ["Sn", "1a", 0, 0, 0], ["As", "2d", "1/3", "2/3", 0.8148], ["O", "2d", "1/3", "2/3", 0.6374], ["O", "6g", 0.0336, 0.3382, 0.8706]], "relaxed_in": "r²SCAN", "starting_structure": "a guess, made by putting other elements into another crystal's structure, and relaxing or resizing it with learned potentials"}, "values": {"mean_charges_e": {"K": 0.88, "Sn": 2.7, "As": 2.83, "O": -1.27}, "mean_basin_volumes_Å3": {"K": 20.3, "Sn": 9.7, "As": 7.7, "O": 16.5}}, "ground_state": {"method": "r²SCAN", "program": "our DFT code", "energy_above_hull_meV_per_atom": 0, "magnetic_order": "none"}, "notes_on_the_results": {"notes": ["The basins leave out 8% of the cell, where the density is under 0.001 electrons per bohr³."]}, "run_times": {"this_property": ["Our DFT code, r²SCAN single point with Bader charges (13 atoms, 243 k-points): 33 s on 4 vCPUs (Intel Xeon)."]}}